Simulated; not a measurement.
{"formula": "Zr6AsS2", "space_group": "Pnnm", "property": "Bader charges", "method": {"name": "r²SCAN, with Bader's analysis of the density", "program": "our DFT code", "known_error": "In our tests on over 100 crystals, our DFT code's and VASP's mean charges of an element differed by 0.01 e in the median, and by about 0.3 e at most, in perchlorates, where our DFT code's match a calculation with all the electrons."}, "notes": ["Sites are numbered by element in the order of the structure's list, and are given only where an element's atoms differ by 0.05 e or more.", "A Bader charge is not an oxidation state: in a salt it's usually smaller, and in an alloy it also counts how the atoms share the space.", "Our own script averages the atoms' charges, and gives any maximum of the density on a bond between two like atoms of a non-metal or metalloid to those atoms.", "Electrons between the atoms, as in an electride, count as an atom's unless the density has a maximum there."], "structure": {"cell": {"a": 12.5, "b": 15.264, "c": 3.627}, "sites": [["Zr", "4g", 0.0288, 0.1107, 0], ["Zr", "4g", 0.0842, 0.5798, 0], ["Zr", "4g", 0.3095, 0.7117, 0], ["Zr", "4g", 0.3458, 0.4764, 0], ["Zr", "4g", 0.3776, 0.9183, 0], ["Zr", "4g", 0.4152, 0.2474, 0], ["As", "4g", 0.2548, 0.0878, 0], ["S", "4g", 0.0659, 0.2914, 0], ["S", "4g", 0.1839, 0.8495, 0]], "relaxed_in": "r²SCAN", "starting_structure": "a guess, made by putting other elements into another crystal's structure, and relaxing or resizing it with learned potentials"}, "values": {"mean_charges_e": {"Zr": 0.86, "As": -1.88, "S": -1.64}, "charges_of_unlike_sites_e": {"Zr1": 0.61, "Zr2": 0.59, "Zr3": 1.18, "Zr4": 0.97, "Zr5": 0.87, "Zr6": 0.96}, "mean_basin_volumes_Å3": {"Zr": 17.9, "As": 23.6, "S": 21.0}}, "ground_state": {"method": "r²SCAN", "program": "our DFT code", "energy_above_hull_meV_per_atom": 0, "magnetic_order": "none"}, "run_times": {"this_property": ["Our DFT code, r²SCAN single point with Bader charges (36 atoms, 132 k-points): 67 s on 16 vCPUs (Intel Xeon)."]}}